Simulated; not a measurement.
{"property": "nucleation of a metal on a surface: a small cluster, flat against heaped", "metal": "Ti", "atoms": 2, "substrate": "monolayer WS₂", "series": ["Ti clusters on monolayer WS₂, by the number of atoms", "Clusters of 2 atoms on monolayer WS₂, by the metal", "Clusters of 2 Ti atoms, by the substrate"], "slab": "It's one free-standing layer. Its cell has 48 atoms.", "method": "Plane-wave PAW DFT, with a dipole correction, a 2×2 k-mesh and 0.03 eV of Gaussian smearing, from which the energies are extrapolated to none. r²SCAN+rVV10 (cutoff 450 eV) chose the structures. PBEsol (420 eV) and rev-vdW-DF2 (420 eV) relaxed those again wherever they give a value, with no wider search. Each of these has its own lattice constant. HSE06+D3(BJ) (420 eV) gives single points on r²SCAN+rVV10's structures. In the DFT code each final energy had a search for lower electronic states with collinear spins, which doesn't try every magnetic order. There is no spin–orbit, zero-point or thermal term, and no vibrations were calculated. The free atom is in each method's lowest state, which needn't be the real atom's.", "search": "The learned potentials PET-MAD-S v1.6.0 and PET-OMat-S v1.0.0 (with D3) and a third one relaxed 350 random, grown and altered starts, and any that split or came within 4.3 Å of its periodic image was dropped. r²SCAN+rVV10 at 450 eV on a 1×1 k-mesh shifted off Γ began to relax 13 of their low structures, and went on with 8, of which 4 had the full settings. A potential also chose some of the relaxations' steps, but every structure here ends on DFT's own forces (at most 0.06 eV/Å, or 0.08 in the other relaxed methods).", "definitions": "A cluster is heaped if an atom sits on top of others, or stands over 1.2 Å above one and clearly further from the slab, so an upright one counts. Any other is called flat, and can be tilted, puckered or even three-dimensional. Either may be a saddle. One under which a bond of the slab has parted counts apart, as reacted. Reactions, alloying and defects weren't searched for. But for their difference, the energies are of the lower of flat and heaped, and a positive binding is a gain.", "known_errors": "This method missed our own marks against measurements. In r²SCAN+rVV10, dimers' binding on metals had a median error of 47% (0.09 eV; always guessing the measured median gives 34%), too strong in 6 of 14, with the right sign in 10 of 11 changes over 0.1 eV. Lone atoms' binding, nearly all on metals, had a median error of 26% (0.53 eV; always guessing the measured median gives 15%), too strong in 21 of 26, with the right sign in 48 of 62 changes over 0.1 eV. Whether the flat cluster of six is the lower gave the observed wetting in 50 of 59 pairs, and wrongly said 'wets' in 9 and 'does not wet' in 0, while guessing that metals alone are wetted gets 50. No nitride, silica or passivated face was among these. A search of twice the effort from another seed, on 25 random pairs of this sort, ended over 0.1 eV lower for 8 of 129 structures and as much higher for 1 (by at most 1.2 eV, or 11% of that one's binding against free atoms). It found 6 forms that the first hadn't, and missed 3. With a denser mesh (and a metal one layer thicker) or a wider sheet, the binding per atom of 12 clusters of four against free atoms moved by at most 0.09 eV (2%). Heaped less flat moved by at most 0.11 eV (10% of its mean size), but for one case whose new search missed the lowest heap, by 2.0 eV.", "doubts": ["Some of these results are doubtful; see the notes after them."], "energies_eV": {"binding per atom, against lone adatoms": {"r²SCAN+rVV10": 0.57, "HSE06+D3(BJ)": 0.54}, "binding of the last atom, against a lone adatom": {"r²SCAN+rVV10": 1.14, "HSE06+D3(BJ)": 1.07}, "energy per atom over the bulk metal": {"r²SCAN+rVV10": 2.45, "PBEsol": 2.49, "rev-vdW-DF2": 2.46}, "binding per atom, against free atoms": {"r²SCAN+rVV10": 2.43, "PBEsol": 3.33, "rev-vdW-DF2": 2.92, "HSE06+D3(BJ)": 2.38}}, "agreement_on_the_sign": {"binding per atom, against lone adatoms": "all 4 methods agree"}, "forms_not_found": {"heaped": "Of the heaped structures that r²SCAN+rVV10 followed, 7 became flat."}, "reacted_over_the_lowest_intact_in_r²SCAN+rVV10_eV": -3.23, "structures_in_r²SCAN+rVV10": {"surface_cell_ang": [[12.68, 0.0], [6.34, 10.98]], "flat": {"shape": "a line", "raised_atoms": 0, "distances_between_neighbours_ang": [2.91], "each_atom's_nearest_in_the_slab_ang": ["S 2.26, S 2.35, S 2.46", "S 2.27, S 2.34, S 2.47"], "heights_over_the_clean_slab's_highest_atom_but_H_ang": [1.52, 1.48], "largest_move_of_a_slab_atom_but_H_ang": 0.29, "bader_charge_e": 1.96, "atoms'_Hirshfeld_moments_muB": [2.0, -0.9], "moment_of_the_cell_muB": 2.0, "highest_filled_and_lowest_empty_level_on_the_mesh_from_the_vacuum_eV": [-3.71, -3.36], "binding_within_the_cluster_lifted_off_and_frozen_eV": 1.21, "binding_of_that_frozen_cluster_to_the_slab_eV": 3.65, "distance_to_its_periodic_image_ang": 9.8, "atoms_from_its_middle_ang": ["Ti 0.72 -1.27 0.02", "Ti -0.72 1.27 -0.02"], "nearest_slab_atoms_ang": ["S -1.01 -0.60 -1.28", "S 0.77 2.31 -1.49", "S 2.36 -0.43 -1.44", "S 0.73 -3.23 -1.46", "S -2.42 2.27 -1.49", "W 0.73 -1.39 -3.04", "W -0.81 1.39 -3.09"]}, "reacted": {"shape": "a line", "distances_between_neighbours_ang": [2.94], "each_atom's_nearest_in_the_slab_ang": ["S 2.34, S 2.54, S 2.54, W 2.65, W 2.65", "S 2.23, S 2.41, S 2.41"], "heights_over_the_clean_slab's_highest_atom_but_H_ang": [0.36, 1.6], "slab_bonds_parted": {"S–W": 3}, "largest_move_of_a_slab_atom_but_H_ang": 2.6, "bader_charge_e": 2.69, "atoms'_Hirshfeld_moments_muB": [0.1, 1.5], "moment_of_the_cell_muB": 2.0, "highest_filled_and_lowest_empty_level_on_the_mesh_from_the_vacuum_eV": [-4.68, -3.84], "distance_to_its_periodic_image_ang": 10.5, "atoms_from_its_middle_ang": ["Ti 1.16 0.67 -0.62", "Ti -1.16 -0.67 0.62"], "nearest_slab_atoms_ang": ["S 0.57 0.32 1.62", "S -1.00 -2.43 -1.03", "S -2.60 0.35 -1.03", "S 2.10 2.99 -1.02", "S 3.64 0.32 -1.02", "W 2.15 -0.62 -2.71", "W 0.55 2.17 -2.71", "W -0.94 -0.54 -2.54", "S -1.00 3.03 -1.06", "S 2.12 -2.38 -1.07"]}}, "states_in_HSE06+D3(BJ)": {"flat": {"moment_of_the_cell_muB": 2.0, "highest_filled_and_lowest_empty_level_on_the_mesh_from_the_vacuum_eV": [-3.77, -3.09]}, "clean slab": {"band_edges_from_the_vacuum_on_a_3x3_mesh_through_Gamma_eV": [-6.12, -3.79]}}, "lone_adatom": {"binding_against_the_free_atom_eV": {"r²SCAN+rVV10": 1.86, "HSE06+D3(BJ)": 1.84}, "in_r²SCAN+rVV10": {"each_atom's_nearest_in_the_slab_ang": ["S 2.37, S 2.43, S 2.43"], "heights_over_the_clean_slab's_highest_atom_but_H_ang": [1.54], "largest_move_of_a_slab_atom_but_H_ang": 0.13, "bader_charge_e": 1.02, "atoms'_Hirshfeld_moments_muB": [2.4], "moment_of_the_cell_muB": 4.0, "highest_filled_and_lowest_empty_level_on_the_mesh_from_the_vacuum_eV": [-3.65, -3.34]}}, "free_atom's_unpaired_electrons": {"r²SCAN+rVV10": 4.0, "PBEsol": 4.0, "rev-vdW-DF2": 3.5, "HSE06+D3(BJ)": 2.0}, "bulk_metal_cohesive_energy_eV": {"r²SCAN+rVV10": 4.87, "PBEsol": 5.82, "rev-vdW-DF2": 5.38}, "clean_slab_in_r²SCAN+rVV10": {"band_edges_from_the_vacuum_on_a_3x3_mesh_through_Gamma_eV": [-5.95, -3.98]}, "notes_on_the_results": {"doubts": ["The lone adatom is only metastable. A separate search found one that stretches or opens a bond of the surface, and is more strongly bound by 0.81 eV in r²SCAN+rVV10 (30% of its binding).", "With 2 Ti a reacted structure lies lower in r²SCAN+rVV10, so the intact ones that the energies use are only metastable."]}, "run_times": ["relaxations with a learned potential, and not DFT, 6 runs (49 to 50 atoms): 1 to 11 s each on one shared H100.", "search for a cluster's structures on the learned potential PET-MAD-S v1.6.0, 2 runs (49 to 50 atoms): 81 to 185 s each on 8 vCPUs (Intel Xeon).", "search for a cluster's structures on the learned potential PET-OMat-S v1.0.0, 2 runs (49 to 50 atoms): 56 to 170 s each on 8 vCPUs (Intel Xeon).", "r²SCAN+rVV10 points of a first look at a cluster, in the DFT code, 6 runs (49 to 50 atoms): 174 to 803 s each on 8 vCPUs (AMD EPYC, AMD EPYC 9755, Intel Xeon).", "r²SCAN+rVV10 points of a first look at a cluster (first steps chosen on PET-MAD-S v1.6.0, corrected to them), in the DFT code, 5 runs (49 to 50 atoms): 164 to 275 s each on 8 vCPUs (AMD EPYC 9755, Intel Xeon).", "r²SCAN+rVV10 points of a first look at a cluster (first steps chosen on PET-OMat-S v1.0.0, corrected to them), in the DFT code, 8 runs (49 to 50 atoms): 107 to 584 s each on 8 vCPUs (AMD EPYC, Intel Xeon).", "r²SCAN+rVV10 points that relax a cluster, in the DFT code, 4 runs (49 to 50 atoms): 215 to 1,816 s each on 8 vCPUs (AMD EPYC, Intel Xeon).", "r²SCAN+rVV10 points that relax a cluster (first steps chosen on PET-MAD-S v1.6.0, corrected to them), in the DFT code, 4 runs (49 to 50 atoms): 326 to 2,303 s each on 8 vCPUs (AMD EPYC, AMD EPYC 9755, Intel Xeon).", "r²SCAN+rVV10 points that relax a cluster (first steps chosen on PET-OMat-S v1.0.0, corrected to them), in the DFT code, 3 runs (49 to 50 atoms): 84 to 2,013 s each on 8 vCPUs (AMD EPYC, Intel Xeon).", "r²SCAN+rVV10 points that relax a cluster, with the search for lower states, in the DFT code, 4 runs (49 to 50 atoms): 303 to 1,701 s each on 16 vCPUs (AMD EPYC, Intel Xeon, Intel Xeon 6975P-C).", "r²SCAN+rVV10 points that relax a cluster, with the search for lower states (first steps chosen on PET-OMat-S v1.0.0, corrected to them), in the DFT code (50 atoms): 761 s on 16 vCPUs (AMD EPYC).", "r²SCAN+rVV10 points that relax a cluster, with the search for lower states (first steps chosen on PET-MAD-S v1.6.0, corrected to them), in the DFT code (50 atoms): 455 s on 16 vCPUs (Intel Xeon).", "PBEsol points that relax a cluster, with the search for lower states (first steps chosen on PET-OMat-S v1.0.0, corrected to them), in the DFT code (50 atoms): 163 s on 16 vCPUs (AMD EPYC).", "rev-vdW-DF2 points that relax a cluster, with the search for lower states (first steps chosen on PET-OMat-S v1.0.0, corrected to them), in the DFT code (50 atoms): 522 s on 16 vCPUs (AMD EPYC).", "HSE06+D3(BJ) single point of a cluster on its slab, with the search for lower states, in the DFT code, 2 runs (49 to 50 atoms): 498 to 1,893 s each on 32 vCPUs (AMD EPYC).", "r²SCAN+rVV10 single points of a cluster lifted off its slab, with the search for lower states, in the DFT code (2 atoms): 345 s on 8 vCPUs (Intel Xeon).", "r²SCAN+rVV10 scan of a sheet's lattice constant in the DFT code (3 atoms): 13 s on 8 vCPUs (AMD EPYC).", "r²SCAN+rVV10 relaxation of a clean slab (48 atoms): 75 s on 16 vCPUs (AMD EPYC).", "test of whether clusters break a slab's bonds, on the learned potential PET-MAD-S v1.6.0 (52 atoms): 123 s on 4 vCPUs (AMD EPYC).", "test of whether clusters break a slab's bonds, on the learned potential PET-OMat-S v1.0.0 (52 atoms): 106 s on 4 vCPUs (AMD EPYC).", "drawing of a cluster's random starts, 14 runs (49 to 54 atoms): 1 to 4 s each on 4 vCPUs (AMD EPYC, Intel Xeon).", "PBEsol scan of a sheet's lattice constant in the DFT code (3 atoms): 12 s on 8 vCPUs (AMD EPYC).", "PBEsol relaxation of a clean slab, 2 runs (48 atoms): 8 to 68 s each on 16 vCPUs (AMD EPYC).", "PBEsol points that relax a cluster, with the search for lower states, in the DFT code (49 atoms): 106 s on 16 vCPUs (AMD EPYC).", "rev-vdW-DF2 scan of a sheet's lattice constant in the DFT code (3 atoms): 23 s on 8 vCPUs (AMD EPYC).", "rev-vdW-DF2 relaxation of a clean slab, 2 runs (48 atoms): 11 to 86 s each on 16 vCPUs (AMD EPYC, Intel Xeon).", "rev-vdW-DF2 points that relax a cluster, with the search for lower states, in the DFT code (49 atoms): 94 s on 16 vCPUs (AMD EPYC).", "r²SCAN+rVV10 single point of a clean slab, with the search for lower states, in the DFT code (48 atoms): 66 s on 16 vCPUs (AMD EPYC).", "r²SCAN+rVV10 states of a free atom in the DFT code (1 atoms): 146 s on 8 vCPUs (AMD EPYC).", "r²SCAN+rVV10 relaxation of a bulk metal in the DFT code (2 atoms): 12 s on 8 vCPUs (AMD EPYC).", "r²SCAN+rVV10 single point of a clean slab, for its band edges, in the DFT code (48 atoms): 8 s on one H200.", "PBEsol single point of a clean slab, with the search for lower states, in the DFT code (48 atoms): 32 s on 16 vCPUs (AMD EPYC).", "PBEsol states of a free atom in the DFT code (1 atoms): 24 s on 8 vCPUs (AMD EPYC).", "PBEsol relaxation of a bulk metal in the DFT code (2 atoms): 9 s on 8 vCPUs (AMD EPYC).", "rev-vdW-DF2 single point of a clean slab, with the search for lower states, in the DFT code (48 atoms): 40 s on 16 vCPUs (AMD EPYC).", "rev-vdW-DF2 states of a free atom in the DFT code (1 atoms): 72 s on 8 vCPUs (AMD EPYC).", "rev-vdW-DF2 relaxation of a bulk metal in the DFT code (2 atoms): 9 s on 8 vCPUs (AMD EPYC).", "HSE06+D3(BJ) single point of a clean slab, with the search for lower states, in the DFT code (48 atoms): 23 s on one H200.", "HSE06+D3(BJ) states of a free atom in the DFT code (1 atoms): 34 s on 8 vCPUs (AMD EPYC).", "HSE06+D3(BJ) single point of a clean slab, for its band edges, in the DFT code (48 atoms): 8 s on one H200."]}